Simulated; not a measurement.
{"material": "amorphous Si₇₇Al₂₃ oxynitride with 40% N", "family": "silicate, aluminate and oxynitride glasses", "design": {"Al": 23, "Mg": 0, "Sr": 0, "La": 0, "Y": 0, "Sc": 0, "Ta": 0, "Ti": 0, "nitrogen": 40}, "nominal_atomic_percent": {"Si": 29.95, "Al": 8.95, "O": 36.66, "N": 24.44}, "method": "One small cell of this glass, which a learned potential quenched from the melt. r²SCAN in the DFT code relaxed the atoms without spin, in a cell whose volume the potential had set, and HSE06 was run on the result. A gap lies between a cell's highest filled and lowest empty levels at Γ, so tail and defect states count. The formation energy is from the elements' crystals and O₂ and N₂ molecules, with no correction. The quench is many orders of magnitude faster than any real melt's, and the glass has no hydrogen or pores, so a deposited film may be denser or lighter. This composition may crystallise, unmix or lose nitrogen when it is really melted.", "check_against_measurements": "None of these values has been checked against measurements.", "atoms_in_the_cell": {"Al": 7, "N": 19, "O": 28, "Si": 23}, "shows_crystalline_order": false, "formation_energy_ev_per_atom": -2.103, "r2scan_gap_ev": 3.555, "hse06_gap_ev": 4.485, "relaxation": {"converged": true, "steps": 6, "energy_change_ev": -0.118, "largest_force_left_ev_per_angstrom": 0.051}, "structure_from_the_learned_potential": {"cubic_cell_side_angstrom": 9.819, "positions_angstrom": {"Al": [[4.635, 5.468, 0.677], [5.709, 5.303, 8.066], [9.089, 4.372, 8.4], [1.565, 3.983, 6.553], [8.946, 1.096, 2.884], [6.624, 7.161, 5.507], [8.95, 1.073, 8.036]], "N": [[1.867, 3.411, 4.793], [7.563, 0.222, 3.899], [0.232, 7.118, 7.313], [2.586, 5.634, 6.761], [2.69, 1.199, 3.19], [2.995, 9.496, 0.699], [3.533, 9.636, 7.721], [6.068, 6.203, 9.723], [8.764, 5.041, 0.508], [5.193, 7.037, 6.785], [5.186, 3.618, 7.083], [4.156, 1.98, 9.449], [0.638, 0.066, 8.11], [9.25, 4.553, 3.613], [8.343, 7.893, 9.33], [5.595, 9.169, 8.958], [1.535, 7.345, 9.355], [8.41, 2.54, 1.811], [1.874, 8.222, 2.462]], "O": [[4.67, 4.049, 1.651], [8.882, 2.665, 8.818], [7.639, 5.361, 8.017], [6.983, 3.83, 5.081], [0.394, 0.473, 1.778], [7.88, 0.648, 9.539], [8.079, 1.147, 6.579], [4.702, 5.15, 4.987], [9.446, 4.044, 6.379], [1.039, 3.848, 1.959], [0.491, 7.651, 4.656], [0.998, 4.685, 8.319], [8.046, 8.37, 6.006], [1.976, 0.755, 5.733], [5.247, 1.611, 2.052], [8.169, 6.101, 5.479], [1.938, 5.757, 3.542], [6.416, 7.533, 3.861], [3.575, 6.669, 1.145], [4.793, 2.384, 4.571], [3.206, 7.479, 4.876], [4.92, 9.583, 3.579], [5.913, 9.514, 6.161], [6.462, 2.934, 0.024], [2.469, 2.516, 7.514], [6.749, 8.939, 1.588], [0.091, 1.536, 4.225], [4.041, 4.629, 8.973]], "Si": [[5.032, 8.791, 7.352], [5.077, 2.704, 0.905], [2.106, 0.658, 7.317], [1.56, 6.214, 7.999], [9.189, 4.084, 1.887], [3.97, 3.138, 8.185], [4.397, 1.285, 3.412], [0.186, 8.234, 8.655], [1.65, 1.749, 4.473], [1.942, 0.094, 2.069], [7.067, 8.971, 0.012], [2.526, 7.805, 0.901], [6.395, 8.996, 3.178], [7.88, 2.248, 0.287], [3.832, 6.292, 5.825], [5.37, 3.678, 5.401], [9.312, 7.305, 5.845], [7.429, 0.097, 5.584], [1.915, 7.324, 3.869], [8.463, 4.456, 5.1], [7.721, 6.18, 9.595], [1.187, 4.344, 3.534], [4.085, 0.245, 9.344]]}}, "structure_relaxed_by_dft": {"cubic_cell_side_angstrom": 9.819, "positions_angstrom": {"Al": [[4.607, 5.46, 0.713], [5.707, 5.283, 8.099], [9.103, 4.384, 8.388], [1.595, 4.006, 6.536], [8.959, 1.099, 2.888], [6.605, 7.102, 5.451], [8.941, 1.061, 8.053]], "N": [[1.898, 3.416, 4.796], [7.565, 0.225, 3.89], [0.227, 7.124, 7.32], [2.604, 5.647, 6.751], [2.681, 1.191, 3.205], [2.985, 9.491, 0.708], [3.526, 9.644, 7.723], [6.06, 6.145, 9.738], [8.776, 5.018, 0.492], [5.186, 7.072, 6.758], [5.171, 3.64, 7.079], [4.158, 1.978, 9.444], [0.64, 0.059, 8.143], [9.285, 4.544, 3.608], [8.339, 7.892, 9.363], [5.58, 9.164, 8.965], [1.547, 7.339, 9.357], [8.439, 2.539, 1.814], [1.857, 8.223, 2.469]], "O": [[4.624, 4.036, 1.679], [8.848, 2.673, 8.791], [7.659, 5.378, 8.027], [6.998, 3.806, 5.07], [0.394, 0.464, 1.787], [7.861, 0.667, 9.547], [8.136, 1.111, 6.561], [4.759, 5.191, 4.979], [9.466, 4.049, 6.367], [1.072, 3.828, 1.965], [0.478, 7.576, 4.667], [1.018, 4.683, 8.302], [8.01, 8.341, 5.983], [1.923, 0.75, 5.745], [5.226, 1.587, 2.033], [8.146, 6.077, 5.472], [1.981, 5.748, 3.515], [6.408, 7.53, 3.819], [3.601, 6.708, 1.18], [4.802, 2.399, 4.555], [3.193, 7.496, 4.868], [4.917, 9.59, 3.608], [5.918, 9.576, 6.166], [6.449, 2.961, 0.061], [2.474, 2.513, 7.506], [6.712, 8.954, 1.584], [0.092, 1.579, 4.216], [4.033, 4.617, 8.982]], "Si": [[5.043, 8.824, 7.34], [5.056, 2.715, 0.911], [2.093, 0.653, 7.321], [1.565, 6.22, 7.992], [9.225, 4.076, 1.881], [3.956, 3.144, 8.188], [4.391, 1.289, 3.406], [0.185, 8.221, 8.672], [1.645, 1.761, 4.48], [1.937, 0.096, 2.075], [7.06, 8.982, 0.016], [2.519, 7.803, 0.923], [6.385, 9.012, 3.179], [7.873, 2.287, 0.294], [3.841, 6.319, 5.805], [5.381, 3.683, 5.396], [9.287, 7.287, 5.854], [7.436, 0.095, 5.569], [1.9, 7.308, 3.86], [8.482, 4.439, 5.081], [7.714, 6.157, 9.602], [1.219, 4.339, 3.525], [4.068, 0.245, 9.352]]}}, "run_times": ["a learned potential's quench at 7 K/ps in LAMMPS, 4 melts to a run, 4 runs (401 atoms): 4,968 to 5,051 s each on 4 vCPUs (AMD EPYC).", "a learned potential's quench of 6 small cells in LAMMPS (77 atoms): 232 s on 4 vCPUs (AMD EPYC).", "r²SCAN relaxation, 6 runs (77 to 80 atoms): 21 to 58 s each on 16 vCPUs (AMD EPYC, Intel Xeon).", "r²SCAN single point, 6 runs (77 to 80 atoms): 4 to 18 s each on 16 vCPUs (AMD EPYC, Intel Xeon).", "HSE06 single point, 6 runs (77 to 80 atoms): 36 to 91 s each on 16 vCPUs (AMD EPYC, Intel Xeon)."]}